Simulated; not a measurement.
{"material": "I4/mmm VNi₃(001) on F-43m CdS(110)", "family": "metals on semiconductors and insulators", "design": {"substrate": "CdS F-43m", "film": "VNi3", "fit": 1}, "method": "One abrupt interface between two stoichiometric slabs in vacuum, at 0 K, with the film strained to the substrate. Indices are on the axes of each space group's standard setting. Each crystal was relaxed beforehand in r²SCAN+rVV10 in VASP. The learned potential PET-MAD ranked its faces and endings, and with D3 chose the arrangement, and but for magnetic metals and some other magnets set the film's thinning and inner displacements and each slab's far face, which DFT holds as they are. r²SCAN+rVV10 in our DFT code (PAW, 480 eV, dipole correction) relaxed up to 6 Å on each side of the interface, and the same atoms of each slab alone, for up to three pairs of endings. The values are those of the pair with the highest work of separation less the cost of its two cuts, which is the potential's less what the bare slabs gain in DFT. Band edges are those of the unstrained bulk crystals in HSE06, plus any spin–orbit shift from r²SCAN in VASP, lined up by the atoms' potentials in each slab's middle, and followed to the interface along any field there.", "check_against_measurements": {"summary": "The barriers were compared with published measurements on 249 pairs, whatever face was measured and with a pair's two barriers related by its measured gap, and were 0.45 eV off for electrons and 0.53 for holes (root mean square), with the largest misses on wide gaps. Their differences between two substrates under one metal beat predicting none, though for electrons only narrowly without the gaps of over 5 eV, but those between two metals on one substrate didn't: they were 0.44 eV off against 0.38, though 70% of those measured at 0.2 eV or more had the right sign. The works were compared with those of 62 pairs, mostly from liquid drops on ceramics or glass and then raised by 28% (the median by which the solid metals' calculated surface energies exceed their liquids' measured surface tensions), and were 0.76 J/m² too high on average, most of all on nitrides, SiC and diamond, and their differences were worse than predicting none (1.04 against 0.54 J/m²). The dipole is unchecked. Where two metals' barriers were calculated to differ by 0.65 eV or more, the measured difference was typically a third of that, so a ranking of metals is the calculation's, and may not hold in real contacts. The 25 electron barriers that were calculated at 0.6 eV or less, with 1.5 eV or more for holes, were 0.5 eV too low on average. About a fifth of the library was added after this comparison: most of its magnets, ordered alloys and semimetals, every crystal of over 24 atoms, and those with Pr, Nd or a noble gas. Eleven electron barriers with those metals, seven of them Cr's, were then 0.77 eV off, or 0.43 without Cr on BN, which was 2.2 eV too low. Three more were stopped unfinished.", "properties": {"electron barrier": {"bar": "missed, with an error in a change of substrate of 0.63 eV, against a bar of 0.40 and 1.31 for predicting no change", "least_change_taken_as_resolved": "0.65 eV"}, "hole barrier": {"bar": "missed, with an error in a change of substrate of 0.80 eV, against a bar of 0.40 and 1.71 for predicting no change", "least_change_taken_as_resolved": "0.8 eV"}}, "failed": {"a barrier's change between two metals on one substrate": "an error of 0.44 eV, against a bar of 0.40 and 0.38 for predicting no change", "work of separation": "an error in a change of 1.04 J/m², against a bar of 0.45 and 0.54 for predicting no change"}}, "known_limit": "Against measurements of liquid metals on crystals with a gap, this method's works of separation did worse than predicting no change. They are those of ideal, clean faces, and can be many times the measured ones, above all on diamond, SiC and nitrides. Our DFT code often warns that a k-mesh, which is shifted off Γ, lacks the crystal's symmetry. For 107 bulk crystals with that warning, the HSE06 gaps were within 0.1 eV of VASP's. Its effect on the slabs is untested.", "warnings": ["Nothing tests how far the two crystals would react in time, or whether this interface could be grown. Other faces, endings or oxygen contents can give very different values."], "caution": "Some of these results are doubtful; see the notes after them.", "substrate": {"formula": "CdS", "space_group": "F-43m", "lattice_lengths_A": [5.862, 5.862, 5.862], "face": "(110)", "cells_in_the_ending": 1, "outer_planes_before_relaxing": "CdS, CdS at 2.1 Å", "on_the_relaxed_bare_face": "each element's outermost atom lies at a depth of 0.0 Å for S and 0.7 Å for Cd", "hse06_gap_eV": 2.11, "r2scan_rvv10_gap_without_spin_orbit_coupling_eV": 1.5, "spin_orbit_coupling_included": true, "bare_ionisation_energy_eV": 6.69, "bare_electron_affinity_eV": 4.58}, "film": {"formula": "VNi3", "space_group": "I4/mmm", "lattice_lengths_A": [3.484, 3.484, 7.109], "face": "(001)", "cells_in_the_ending": 1, "outer_planes_before_relaxing": "Ni₂, VNi at 1.8 Å", "on_the_relaxed_bare_face": "each element's outermost atom lies at a depth of 0.0 Å for Ni and 1.7 Å for V", "note": "The lattice lengths are the unstrained crystal's, and the bare levels the strained film's.", "bare_work_function_eV": 4.6}, "fit": "6 cells of VNi₃(001) on 3 of CdS(110), with [100] along [1-1-2], in 72.9 Å² and 162 atoms; the film is strained by +3.0% and −2.9% in the plane and +0.2% along its normal", "values": {"electron_barrier_eV": -0.09, "hole_barrier_eV": 2.2, "work_of_separation_J_per_m2": 2.34, "shortest_distance_across_A": 2.14, "interface_dipole_eV": 0.11}, "standard_errors": {"electron_barrier_eV": 0.2, "hole_barrier_eV": 0.2, "interface_dipole_eV": 0.2}, "definitions": {"electron_barrier_eV": "The substrate's conduction edge less the Fermi level.", "hole_barrier_eV": "The Fermi level less the substrate's valence edge.", "work_of_separation_J_per_m2": "The energy to part the interface into two relaxed slabs, with the film still strained.", "shortest_distance_across_A": "The shortest distance between an atom of the substrate and one of the film.", "interface_dipole_eV": "How far joining raises the film's levels against the substrate's, from where a common vacuum level puts them.", "standard_errors": "Rough allowances for tied endings, a field in a slab, charge in r²SCAN's bands or a semimetal's gap on the k-mesh. They aren't statistical, and leave out the method's own error."}, "search": ["the learned potential PET-MAD, with D3's dispersion, relaxed 32 placings of 2 pairs of endings, and has a work of separation of 2.24 J/m² for this one", "CdS ends, before relaxing and in one cell of its face, in CdS, CdS at 2.1 Å", "VNi₃ ends, before relaxing and in one cell of its face, in Ni₂, VNi at 1.8 Å"], "other_endings": ["in the same DFT with VNi₃ ending in VNi, Ni₂ at 1.8 Å, which ranks 0.10 J/m² behind: electron barrier −0.11 eV, hole barrier 2.22 eV, dipole +0.38 eV and work of separation 2.25 J/m², with a bare work function of 4.85 eV for VNi₃ and Ni–S nearest across (its joined cell's furthest atom, of S, moved 1.87 Å; less sure, for charge in r²SCAN's own bands, a negative barrier, a rearranged joined cell and the start of a reaction or of mixing)"], "bonding": "shortest distance across 2.14 Å (Ni–S, the film's atom first); contacts within 1.17 times their covalent radii and 0.7 Å of both atoms' shortest: Ni–S 16.5 per nm² at 2.14–2.36 Å, Ni–Cd 16.5 per nm² at 2.53–2.78 Å", "structure": {"cell_A": [[4.145, 5.862, 0.0], [-8.29, 5.862, 0.0], [0.0, 0.0, 50.4]], "symbols": "Cd S Cd S Cd S Cd S Cd S Cd S Cd S Cd S Cd S Cd S Cd S Cd S Cd S Cd S Cd S Cd S Cd S Cd S Cd S Cd S Cd S Cd S Cd S Cd S Cd S Cd S Cd S Cd S Cd S Cd S Cd S Cd S Cd S V Ni Ni Ni V Ni Ni Ni V Ni Ni Ni V Ni Ni Ni V Ni Ni Ni V Ni Ni Ni V Ni Ni Ni V Ni Ni Ni V Ni Ni Ni V Ni Ni Ni V Ni Ni Ni V Ni Ni Ni V Ni Ni Ni V Ni Ni Ni V Ni Ni Ni V Ni Ni Ni V Ni Ni Ni V Ni Ni Ni V Ni Ni Ni V Ni Ni Ni V Ni Ni Ni V Ni Ni Ni V Ni Ni Ni V Ni Ni Ni", "substrate_atoms": 66, "positions_from_the_learned_potential_A": [[-4.14, 6.3, 8.29], [-2.06, 7.45, 7.65], [-2.07, 8.83, 9.74], [-4.14, 10.28, 9.91], [-4.14, 5.91, 11.98], [-2.07, 7.37, 11.88], [-2.07, 8.79, 13.99], [-4.15, 10.26, 13.99], [-4.15, 5.86, 16.06], [-2.07, 7.33, 16.06], [-2.07, 8.79, 18.13], [-4.15, 10.26, 18.13], [-4.15, 5.86, 20.21], [-2.07, 7.33, 20.21], [-2.07, 8.79, 22.28], [-4.15, 10.26, 22.28], [-4.27, 5.84, 24.33], [-2.2, 7.28, 24.36], [-2.34, 8.55, 26.5], [-3.96, 10.51, 26.36], [-4.99, 4.71, 28.45], [-2.84, 7.41, 28.89], [0.01, 0.44, 8.29], [-6.21, 7.45, 7.65], [2.08, 2.96, 9.74], [0.01, 4.42, 9.91], [0.0, 0.05, 11.98], [-6.21, 7.37, 11.88], [2.07, 2.93, 13.99], [0.0, 4.4, 13.99], [0.0, 0.0, 16.06], [-6.22, 7.33, 16.06], [2.07, 2.93, 18.13], [0.0, 4.4, 18.13], [0.0, 0.0, 20.21], [-6.22, 7.33, 20.21], [2.07, 2.93, 22.28], [0.0, 4.4, 22.28], [-8.21, 5.97, 24.22], [-6.18, 7.48, 24.48], [2.19, 3.32, 26.37], [-0.08, 4.41, 26.24], [-7.76, 6.22, 28.37], [-5.8, 9.34, 29.03], [0.01, 6.3, 8.29], [-2.06, 1.59, 7.65], [-2.07, 2.96, 9.74], [-4.14, 4.42, 9.91], [0.0, 5.91, 11.98], [-2.07, 1.51, 11.88], [-2.07, 2.93, 13.99], [-4.15, 4.4, 13.99], [0.0, 5.86, 16.06], [-2.07, 1.47, 16.06], [-2.07, 2.93, 18.13], [-4.15, 4.4, 18.13], [0.0, 5.86, 20.21], [-2.07, 1.47, 20.21], [-2.07, 2.93, 22.28], [-4.15, 4.4, 22.28], [-0.06, 5.96, 24.23], [2.08, 7.31, 24.36], [-2.12, 2.9, 26.4], [-4.32, 4.11, 26.19], [-0.18, 5.5, 28.42], [-2.25, 2.5, 28.99], [-5.7, 9.35, 42.75], [-3.29, 9.84, 42.71], [-4.33, 8.37, 41.01], [-4.67, 10.81, 40.98], [-3.29, 9.84, 39.19], [-5.71, 9.35, 39.21], [-4.67, 10.81, 37.44], [-4.33, 8.37, 37.42], [-5.71, 9.35, 35.65], [-3.29, 9.83, 35.65], [-4.32, 8.37, 33.9], [-4.67, 10.81, 33.86], [-3.27, 9.85, 32.11], [-5.68, 9.3, 32.11], [-4.69, 10.79, 30.39], [-4.31, 8.37, 30.32], [-2.94, 7.39, 42.75], [-0.52, 7.88, 42.71], [-1.56, 6.42, 41.01], [-1.91, 8.86, 40.98], [-0.53, 7.88, 39.19], [-2.94, 7.39, 39.21], [-1.91, 8.86, 37.44], [-1.56, 6.41, 37.42], [-2.94, 7.39, 35.65], [-0.53, 7.88, 35.65], [-1.56, 6.42, 33.89], [-1.9, 8.86, 33.87], [-0.53, 7.89, 32.11], [-2.95, 7.42, 32.12], [-1.89, 8.88, 30.33], [-1.55, 6.44, 30.36], [-0.18, 5.44, 42.75], [2.24, 5.93, 42.71], [1.2, 4.46, 41.01], [0.86, 6.9, 40.98], [2.24, 5.93, 39.19], [-0.18, 5.44, 39.21], [0.85, 6.9, 37.44], [1.2, 4.46, 37.42], [-0.18, 5.44, 35.65], [2.24, 5.93, 35.65], [1.2, 4.46, 33.87], [0.85, 6.9, 33.87], [2.23, 5.92, 32.12], [-0.19, 5.45, 32.06], [0.87, 6.92, 30.36], [1.17, 4.47, 30.41], [-7.78, 6.42, 42.75], [-5.36, 6.91, 42.71], [-6.4, 5.44, 41.01], [-6.74, 7.88, 40.98], [-5.36, 6.9, 39.19], [-7.78, 6.42, 39.21], [-6.74, 7.88, 37.44], [-6.4, 5.44, 37.42], [-7.78, 6.42, 35.65], [-5.36, 6.9, 35.65], [-6.4, 5.44, 33.88], [-6.75, 7.87, 33.87], [-5.38, 6.89, 32.12], [-7.81, 6.43, 32.07], [-6.76, 7.86, 30.32], [-6.4, 5.45, 30.43], [-5.01, 4.46, 42.75], [-2.6, 4.95, 42.71], [-3.64, 3.48, 41.01], [-3.98, 5.93, 40.98], [-2.6, 4.95, 39.19], [-5.02, 4.46, 39.21], [-3.98, 5.93, 37.44], [-3.64, 3.48, 37.42], [-5.02, 4.46, 35.65], [-2.6, 4.95, 35.65], [-3.63, 3.48, 33.89], [-3.98, 5.92, 33.87], [-2.59, 4.95, 32.12], [-4.99, 4.45, 32.06], [-3.94, 5.97, 30.4], [-3.63, 3.5, 30.37], [-2.25, 2.51, 42.75], [0.17, 3.0, 42.71], [-0.87, 1.53, 41.01], [-1.22, 3.97, 40.98], [0.16, 3.0, 39.19], [-2.25, 2.51, 39.21], [-1.22, 3.97, 37.44], [-0.87, 1.53, 37.42], [-2.25, 2.51, 35.65], [0.16, 3.0, 35.65], [-0.87, 1.53, 33.9], [-1.21, 3.98, 33.87], [0.16, 2.99, 32.12], [-2.24, 2.49, 32.13], [-1.22, 3.97, 30.38], [-0.86, 1.51, 30.34]], "relaxed_positions_A": [[-4.14, 6.3, 8.29], [-2.06, 7.45, 7.65], [-2.07, 8.83, 9.74], [-4.14, 10.28, 9.91], [-4.14, 5.91, 11.98], [-2.07, 7.37, 11.88], [-2.07, 8.79, 13.99], [-4.15, 10.26, 13.99], [-4.15, 5.86, 16.06], [-2.07, 7.33, 16.06], [-2.07, 8.79, 18.13], [-4.15, 10.26, 18.13], [-4.15, 5.86, 20.21], [-2.07, 7.33, 20.21], [-2.07, 8.79, 22.28], [-4.15, 10.26, 22.28], [-4.28, 5.82, 24.36], [-2.21, 7.28, 24.34], [-2.4, 8.56, 26.52], [-4.03, 10.52, 26.34], [-4.99, 4.75, 28.45], [-2.82, 7.42, 28.91], [0.01, 0.44, 8.29], [-6.21, 7.45, 7.65], [2.08, 2.96, 9.74], [0.01, 4.42, 9.91], [0.0, 0.05, 11.98], [-6.21, 7.37, 11.88], [2.07, 2.93, 13.99], [0.0, 4.4, 13.99], [0.0, 0.0, 16.06], [-6.22, 7.33, 16.06], [2.07, 2.93, 18.13], [0.0, 4.4, 18.13], [0.0, 0.0, 20.21], [-6.22, 7.33, 20.21], [2.07, 2.93, 22.28], [0.0, 4.4, 22.28], [-8.22, 5.97, 24.23], [-6.19, 7.47, 24.45], [2.16, 3.24, 26.44], [-0.08, 4.41, 26.24], [-7.72, 6.19, 28.39], [-5.78, 9.34, 29.05], [0.01, 6.3, 8.29], [-2.06, 1.59, 7.65], [-2.07, 2.96, 9.74], [-4.14, 4.42, 9.91], [0.0, 5.91, 11.98], [-2.07, 1.51, 11.88], [-2.07, 2.93, 13.99], [-4.15, 4.4, 13.99], [0.0, 5.86, 16.06], [-2.07, 1.47, 16.06], [-2.07, 2.93, 18.13], [-4.15, 4.4, 18.13], [0.0, 5.86, 20.21], [-2.07, 1.47, 20.21], [-2.07, 2.93, 22.28], [-4.15, 4.4, 22.28], [-0.06, 5.97, 24.25], [2.07, 7.32, 24.34], [-2.12, 2.9, 26.42], [-4.34, 4.07, 26.17], [-0.16, 5.47, 28.46], [-2.23, 2.49, 28.98], [-5.69, 9.34, 42.78], [-3.27, 9.83, 42.74], [-4.31, 8.36, 41.04], [-4.66, 10.81, 41.01], [-3.28, 9.83, 39.22], [-5.69, 9.34, 39.24], [-4.66, 10.81, 37.47], [-4.31, 8.36, 37.45], [-5.69, 9.34, 35.68], [-3.28, 9.83, 35.68], [-4.31, 8.36, 33.92], [-4.66, 10.8, 33.88], [-3.26, 9.85, 32.14], [-5.67, 9.3, 32.12], [-4.69, 10.78, 30.41], [-4.29, 8.36, 30.33], [-2.93, 7.39, 42.78], [-0.51, 7.88, 42.74], [-1.55, 6.41, 41.04], [-1.89, 8.85, 41.01], [-0.51, 7.88, 39.22], [-2.93, 7.39, 39.24], [-1.89, 8.85, 37.47], [-1.55, 6.41, 37.45], [-2.93, 7.39, 35.68], [-0.51, 7.87, 35.68], [-1.55, 6.41, 33.9], [-1.89, 8.86, 33.89], [-0.51, 7.88, 32.14], [-2.94, 7.42, 32.12], [-1.88, 8.86, 30.34], [-1.54, 6.43, 30.36], [-0.16, 5.43, 42.78], [2.25, 5.92, 42.74], [1.22, 4.46, 41.04], [0.87, 6.9, 41.01], [2.25, 5.92, 39.22], [-0.17, 5.43, 39.24], [0.87, 6.9, 37.47], [1.21, 4.46, 37.45], [-0.17, 5.43, 35.68], [2.25, 5.92, 35.68], [1.21, 4.45, 33.89], [0.86, 6.89, 33.89], [2.24, 5.92, 32.15], [-0.18, 5.45, 32.05], [0.89, 6.92, 30.37], [1.19, 4.45, 30.42], [-7.76, 6.41, 42.78], [-5.35, 6.9, 42.74], [-6.38, 5.43, 41.04], [-6.73, 7.87, 41.01], [-5.35, 6.9, 39.22], [-7.76, 6.41, 39.24], [-6.73, 7.87, 37.47], [-6.39, 5.43, 37.45], [-7.77, 6.41, 35.68], [-5.35, 6.9, 35.68], [-6.39, 5.43, 33.89], [-6.73, 7.87, 33.89], [-5.36, 6.88, 32.15], [-7.8, 6.43, 32.07], [-6.75, 7.87, 30.34], [-6.38, 5.44, 30.44], [-5.0, 4.46, 42.78], [-2.58, 4.95, 42.74], [-3.62, 3.48, 41.04], [-3.96, 5.92, 41.01], [-2.59, 4.94, 39.22], [-5.0, 4.46, 39.24], [-3.97, 5.92, 37.47], [-3.62, 3.48, 37.45], [-5.0, 4.46, 35.68], [-2.58, 4.94, 35.68], [-3.62, 3.48, 33.91], [-3.97, 5.92, 33.88], [-2.58, 4.95, 32.15], [-4.97, 4.44, 32.06], [-3.92, 5.96, 30.41], [-3.6, 3.49, 30.37], [-2.24, 2.5, 42.78], [0.18, 2.99, 42.74], [-0.86, 1.52, 41.04], [-1.2, 3.97, 41.01], [0.18, 2.99, 39.22], [-2.24, 2.5, 39.24], [-1.2, 3.97, 37.47], [-0.86, 1.52, 37.45], [-2.24, 2.5, 35.68], [0.18, 2.99, 35.68], [-0.86, 1.52, 33.91], [-1.2, 3.97, 33.89], [0.18, 2.99, 32.15], [-2.23, 2.49, 32.13], [-1.22, 3.94, 30.39], [-0.86, 1.51, 30.34]], "largest_force_eV_per_A": 0.015}, "notes_on_the_results": {"warnings": ["The Fermi level has reached r²SCAN's own conduction band, whose carriers hold it back, so the barriers are less sure. The edges are read just behind the relaxed atoms.", "A negative barrier's size isn't reliable, since the edges were corrected after the charge had settled, and the k-mesh misses the band's extremum. It means that there is little or no barrier, and that the other is about the gap.", "The joined cell has rearranged, moving an atom of S in CdS by 2.1 Å, and another search could end elsewhere.", "The crystals have begun to react or mix, and the values include that. These atoms have lost at least half of their shortest bonds to their own crystal, and are bonded to the other: 3 Cd of CdS (from S to Ni) and 3 S of CdS (from Cd to Ni)."]}, "run_times": ["structure search with the learned potential PET-MAD and D3 (162 atoms): 401 s on 16 vCPUs (AMD EPYC).", "r²SCAN+rVV10 potentials and edges of a bulk crystal in our DFT code (2 atoms): 13 s on 16 vCPUs (Intel Xeon).", "HSE06 band edges of a bulk crystal in our DFT code (2 atoms): 7 s on 16 vCPUs (Intel Xeon).", "r²SCAN+rVV10 relaxation of a slab in our DFT code, 5 runs (66 to 162 atoms): 29 to 536 s each on 16 vCPUs (AMD EPYC).", "r²SCAN+rVV10 single point of a slab in our DFT code, 2 runs (162 atoms): 467 to 640 s each on 60 vCPUs (Intel Xeon).", "r²SCAN+rVV10 single point of a slab in our DFT code, 3 runs (66 to 96 atoms): 104 to 392 s each on 16 vCPUs (AMD EPYC)."]}